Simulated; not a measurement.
{"series": "Local modes of C_Si–Ga_Si(0) across hosts", "what_changes": "the host", "about": "These values are gathered from the members' own records, and the series may have further members that aren't given here. A pair of members is compared in the methods that have both. The methods disagree on it if two put it in opposite orders, each by more than any stated margin, and it's otherwise too close to tell if one is within that margin. Signs are counted likewise. A percentage is null where the mean size is within the margin. Agreement between methods doesn't show that they're right.", "quantities": [{"quantity": "the harmonic wavenumber of the highest local vibrational mode of the defect's light atoms and their neighbours, in cm⁻¹", "methods_and_checks": ["Plane-wave PAW DFT in VASP, by finite displacements, in cells of 64 to 224 sites. Each method relaxes the defect itself, on one fixed lattice. A mode counts as local only outside the host's phonon bands, so a defect with none may still vibrate faster than one whose mode lies in a gap between them. Another method's value is for the mode that is highest in r²SCAN, though it may not be that method's own highest. It's r²SCAN's value times their ratio, which may be from a smaller cell or fewer k-points. A small v is a vacancy. For modes of heavier atoms, r²SCAN passed a check against 45 measured lines in semiconductors, with none in an oxide. It found no mode for one. Its harmonic values of the rest were 2.0% off on average and 9% at worst, and its changes between defects in one host were 8% off, with the right sign in 269 of the 270 that were over 3%. HSE06 was about 2% off, and PBEsol and RPBE 3 to 4% too low."], "members": [{"member": "4H-SiC", "note": "In r²SCAN it lies in the gap between the host's phonon bands, from 627 to 740 cm⁻¹. It's mostly a motion of the atoms about the light ones.", "r²SCAN": 702.0, "HSE06": 730.0, "PBEsol": 714.0, "RPBE": 713.0}, {"member": "α-quartz SiO₂", "note": "In r²SCAN it lies 33% above the host's phonon bands. The light atom with the largest share is C (67%), which is nearest to O at 1.24 Å and O at 1.30 Å.", "r²SCAN": 1634.0, "HSE06": 1688.0, "PBEsol": 1611.0, "RPBE": 1587.0}], "agreement": {"margin": 10.0, "all methods": {"on_each_member's_sign": {"agree": 2, "disagree": 0}, "on_each_pair's_order": {"agree": 1, "disagree": 0}}, "HSE06 against r²SCAN": {"on_each_member's_sign": {"agree": 2, "disagree": 0}, "on_each_pair's_order": {"agree": 1, "disagree": 0}, "mean_difference": 41.0, "mean_absolute_difference_as_percent_of_the_mean_size": 3.5, "mean_absolute_difference_in_changes_between_members_as_percent_of_their_mean_size": 2.8}, "PBEsol against r²SCAN": {"on_each_member's_sign": {"agree": 2, "disagree": 0}, "on_each_pair's_order": {"agree": 1, "disagree": 0}, "mean_difference": -5.5, "mean_absolute_difference_as_percent_of_the_mean_size": 1.5, "mean_absolute_difference_in_changes_between_members_as_percent_of_their_mean_size": 3.8}, "RPBE against r²SCAN": {"on_each_member's_sign": {"agree": 2, "disagree": 0}, "on_each_pair's_order": {"agree": 1, "disagree": 0}, "mean_difference": -18.0, "mean_absolute_difference_as_percent_of_the_mean_size": 2.5, "mean_absolute_difference_in_changes_between_members_as_percent_of_their_mean_size": 6.2}}}]}